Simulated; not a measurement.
{"material": "Pm-3m TmMg(100) on P4₂/nmc Zn₃P₂(001)", "family": "metals on semiconductors and insulators", "design": {"substrate": "Zn3P2", "film": "TmMg", "fit": 1}, "method": "One abrupt interface between two stoichiometric slabs in vacuum, at 0 K, with the film strained to the substrate. Indices are on the axes of each space group's standard setting. Each crystal was relaxed beforehand in r²SCAN+rVV10 in VASP. The learned potential PET-MAD ranked its faces and endings, and with D3 chose the arrangement, and but for magnetic metals and some other magnets set the film's thinning and inner displacements and each slab's far face, which DFT holds as they are. r²SCAN+rVV10 in our DFT code (PAW, 480 eV, dipole correction) relaxed up to 6 Å on each side of the interface, and the same atoms of each slab alone, for up to three pairs of endings. The values are those of the pair with the highest work of separation less the cost of its two cuts, which is the potential's less what the bare slabs gain in DFT. Band edges are those of the unstrained bulk crystals in HSE06, plus any spin–orbit shift from r²SCAN in VASP, lined up by the atoms' potentials in each slab's middle, and followed to the interface along any field there.", "check_against_measurements": {"summary": "The barriers were compared with published measurements on 249 pairs, whatever face was measured and with a pair's two barriers related by its measured gap, and were 0.45 eV off for electrons and 0.53 for holes (root mean square), with the largest misses on wide gaps. Their differences between two substrates under one metal beat predicting none, though for electrons only narrowly without the gaps of over 5 eV, but those between two metals on one substrate didn't: they were 0.44 eV off against 0.38, though 70% of those measured at 0.2 eV or more had the right sign. The works were compared with those of 62 pairs, mostly from liquid drops on ceramics or glass and then raised by 28% (the median by which the solid metals' calculated surface energies exceed their liquids' measured surface tensions), and were 0.76 J/m² too high on average, most of all on nitrides, SiC and diamond, and their differences were worse than predicting none (1.04 against 0.54 J/m²). The dipole is unchecked. Where two metals' barriers were calculated to differ by 0.65 eV or more, the measured difference was typically a third of that, so a ranking of metals is the calculation's, and may not hold in real contacts. The 25 electron barriers that were calculated at 0.6 eV or less, with 1.5 eV or more for holes, were 0.5 eV too low on average. About a fifth of the library was added after this comparison: most of its magnets, ordered alloys and semimetals, every crystal of over 24 atoms, and those with Pr, Nd or a noble gas. Eleven electron barriers with those metals, seven of them Cr's, were then 0.77 eV off, or 0.43 without Cr on BN, which was 2.2 eV too low. Three more were stopped unfinished.", "properties": {"electron barrier": {"bar": "missed, with an error in a change of substrate of 0.63 eV, against a bar of 0.40 and 1.31 for predicting no change", "least_change_taken_as_resolved": "0.65 eV"}, "hole barrier": {"bar": "missed, with an error in a change of substrate of 0.80 eV, against a bar of 0.40 and 1.71 for predicting no change", "least_change_taken_as_resolved": "0.8 eV"}}, "failed": {"a barrier's change between two metals on one substrate": "an error of 0.44 eV, against a bar of 0.40 and 0.38 for predicting no change", "work of separation": "an error in a change of 1.04 J/m², against a bar of 0.45 and 0.54 for predicting no change"}}, "known_limit": "Against measurements of liquid metals on crystals with a gap, this method's works of separation did worse than predicting no change. They are those of ideal, clean faces, and can be many times the measured ones, above all on diamond, SiC and nitrides. Where our DFT code holds a lanthanide's 4f shell in the core, it uses pslibrary's PAW files with an added f projector. That projector was set by agreement with VASP, so a repeat in VASP isn't wholly independent.", "warnings": ["The 4f electrons of Tm are held in the core, as for a trivalent atom, by pslibrary's PAW files with an added f projector that was set by agreement with VASP.", "Only those faces of Zn₃P₂ that have small cells were tried, so it may have one of lower energy.", "Nothing tests how far the two crystals would react in time, or whether this interface could be grown. Other faces, endings or oxygen contents can give very different values."], "caution": "Some of these results are doubtful; see the notes after them.", "substrate": {"formula": "Zn3P2", "space_group": "P4_2/nmc", "lattice_lengths_A": [7.996, 7.996, 11.306], "face": "(001)", "cells_in_the_ending": 1, "outer_planes_before_relaxing": "P₂, Zn₂ at 1.2 Å, Zn₄ at 1.6 Å, P₄ at 2.9 Å (the cut goes through a plane of P₄, and leaves it partly filled, with P₂)", "on_the_relaxed_bare_face": "each element's outermost atom lies at a depth of 0.0 Å for P and 0.2 Å for Zn", "hse06_gap_eV": 1.17, "r2scan_rvv10_gap_without_spin_orbit_coupling_eV": 0.67, "spin_orbit_coupling_included": true, "bare_ionisation_energy_eV": 4.65, "bare_electron_affinity_eV": 3.48}, "film": {"formula": "TmMg", "space_group": "Pm-3m", "lattice_lengths_A": [3.736, 3.736, 3.736], "face": "(100)", "cells_in_the_ending": 1, "outer_planes_before_relaxing": "Tm, Mg at 1.9 Å", "on_the_relaxed_bare_face": "each element's outermost atom lies at a depth of 0.0 Å for Tm and 1.9 Å for Mg", "note": "The lattice lengths are the unstrained crystal's, and the bare levels the strained film's.", "bare_work_function_eV": 3.14}, "fit": "5 cells of TmMg(100) on 1 of Zn₃P₂(001), with [02-1] along [100], in 63.9 Å² and 120 atoms; the film is strained by −4.3% and −4.3% in the plane and +6.4% along its normal", "values": {"electron_barrier_eV": 0.36, "hole_barrier_eV": 0.81, "work_of_separation_J_per_m2": 2.88, "shortest_distance_across_A": 2.61, "interface_dipole_eV": -0.7}, "standard_errors": {}, "definitions": {"electron_barrier_eV": "The substrate's conduction edge less the Fermi level.", "hole_barrier_eV": "The Fermi level less the substrate's valence edge.", "work_of_separation_J_per_m2": "The energy to part the interface into two relaxed slabs, with the film still strained.", "shortest_distance_across_A": "The shortest distance between an atom of the substrate and one of the film.", "interface_dipole_eV": "How far joining raises the film's levels against the substrate's, from where a common vacuum level puts them."}, "search": ["the learned potential PET-MAD, with D3's dispersion, relaxed 32 placings of 4 pairs of endings, and has a work of separation of 2.85 J/m² for this one", "Zn₃P₂ ends, before relaxing and in one cell of its face, in P₂, Zn₂ at 1.2 Å, Zn₄ at 1.6 Å, P₄ at 2.9 Å (the cut goes through a plane of P₄, and leaves it partly filled, with P₂)", "TmMg ends, before relaxing and in one cell of its face, in Tm, Mg at 1.9 Å", "the potential has no spin, and was given Y in place of Tm"], "other_endings": ["in the same DFT with TmMg ending in Mg, Tm at 1.9 Å, which ranks 1.28 J/m² behind: electron barrier 0.48 eV, hole barrier 0.69 eV, dipole −0.55 eV and work of separation 1.65 J/m², with a bare work function of 3.42 eV for TmMg and Mg–P nearest across (its joined cell's furthest atom, of Zn, moved 2.24 Å; less sure, for a rearranged joined cell, a rearranged bare slab and the start of a reaction or of mixing)"], "bonding": "shortest distance across 2.61 Å (Mg–P, the film's atom first); contacts within 1.17 times their covalent radii and 0.7 Å of both atoms' shortest: Mg–P 3.1 per nm² at 2.61–2.76 Å, Tm–P 15.6 per nm² at 2.61–3.21 Å, Tm–Zn 25.0 per nm² at 2.83–3.33 Å", "structure": {"cell_A": [[7.996, 0.0, 0.0], [0.0, 7.996, 0.0], [0.0, 0.0, 51.2]], "symbols": "P P Zn Zn Zn Zn Zn Zn P P P P Zn Zn Zn Zn Zn Zn P P P P Zn Zn Zn Zn Zn Zn P P P P Zn Zn Zn Zn Zn Zn P P P P Zn Zn Zn Zn Zn Zn P P P P Zn Zn Zn Zn Zn Zn P P P P Zn Zn Zn Zn Zn Zn P P P P Zn Zn Zn Zn Zn Zn P P Mg Tm Mg Tm Mg Tm Mg Tm Mg Tm Mg Tm Mg Tm Mg Tm Mg Tm Mg Tm Mg Tm Mg Tm Mg Tm Mg Tm Mg Tm Mg Tm Mg Tm Mg Tm Mg Tm Mg Tm", "substrate_atoms": 80, "positions_from_the_learned_potential_A": [[7.99, 0.0, 6.53], [7.99, 4.0, 6.67], [7.98, 6.02, 7.66], [7.96, 1.98, 7.66], [1.62, 0.01, 8.31], [6.36, 0.0, 8.31], [6.42, 4.0, 8.51], [1.56, 4.0, 8.51], [5.98, 1.95, 9.57], [2.01, 1.95, 9.56], [2.01, 6.05, 9.55], [5.98, 6.04, 9.56], [3.99, 5.74, 10.78], [3.99, 2.25, 10.79], [0.0, 2.23, 10.86], [0.0, 5.76, 10.86], [6.02, 7.99, 11.23], [1.98, 7.99, 11.23], [4.0, 0.0, 12.33], [4.0, 4.0, 12.34], [0.0, 0.0, 12.42], [0.0, 4.0, 12.43], [5.97, 4.0, 13.55], [2.02, 4.0, 13.55], [4.0, 1.74, 13.9], [4.0, 6.26, 13.9], [0.0, 6.26, 14.0], [0.0, 1.74, 14.0], [5.97, 2.03, 15.21], [2.03, 2.03, 15.21], [2.03, 5.97, 15.21], [5.97, 5.97, 15.21], [6.26, 0.0, 16.41], [1.74, 0.0, 16.41], [1.74, 4.0, 16.52], [6.26, 4.0, 16.52], [4.0, 5.97, 16.86], [4.0, 2.02, 16.86], [4.0, 0.0, 17.98], [0.0, 0.0, 18.0], [4.0, 4.0, 18.07], [0.0, 4.0, 18.09], [0.0, 6.02, 19.21], [0.0, 1.97, 19.21], [2.26, 0.0, 19.55], [5.74, 0.0, 19.55], [5.74, 4.0, 19.66], [2.26, 4.0, 19.66], [6.03, 1.97, 20.86], [1.97, 1.97, 20.86], [1.97, 6.03, 20.86], [6.03, 6.03, 20.86], [4.0, 5.74, 22.07], [4.0, 2.26, 22.07], [0.0, 2.26, 22.17], [0.0, 5.74, 22.17], [6.02, 0.0, 22.52], [1.97, 0.0, 22.52], [4.0, 0.0, 23.64], [3.93, 3.97, 23.74], [7.99, 0.11, 23.69], [7.96, 4.03, 23.75], [5.98, 3.91, 24.91], [1.9, 3.66, 24.97], [3.83, 1.65, 25.22], [4.16, 6.06, 24.97], [0.36, 6.13, 25.0], [7.24, 0.74, 25.86], [5.66, 2.37, 26.68], [1.67, 1.68, 26.38], [2.26, 5.68, 26.63], [6.33, 6.43, 26.41], [7.36, 2.0, 28.36], [1.09, 7.55, 27.66], [1.39, 3.58, 27.91], [6.88, 4.46, 27.66], [4.23, 6.9, 27.33], [3.51, 2.12, 27.84], [3.94, 0.1, 29.34], [5.42, 4.9, 29.65], [5.55, 4.91, 44.67], [6.35, 7.31, 42.56], [5.55, 4.91, 40.46], [6.35, 7.31, 38.38], [5.55, 4.91, 36.4], [6.36, 7.27, 34.38], [5.36, 5.11, 32.23], [6.59, 7.26, 29.33], [7.15, 1.71, 44.67], [7.95, 4.11, 42.56], [7.15, 1.71, 40.46], [7.95, 4.11, 38.38], [7.15, 1.71, 36.4], [7.91, 4.09, 34.25], [7.17, 1.43, 32.25], [7.85, 4.08, 30.52], [2.36, 3.31, 44.67], [3.15, 5.71, 42.56], [2.36, 3.31, 40.46], [3.15, 5.71, 38.38], [2.35, 3.31, 36.4], [3.1, 5.73, 34.4], [2.46, 3.47, 32.26], [2.78, 5.58, 29.58], [3.96, 0.11, 44.67], [4.75, 2.51, 42.56], [3.96, 0.11, 40.46], [4.75, 2.51, 38.38], [3.95, 0.11, 36.4], [4.79, 2.48, 34.24], [3.98, 7.9, 32.11], [4.88, 2.43, 30.35], [0.76, 6.51, 44.67], [1.56, 0.91, 42.56], [0.76, 6.51, 40.46], [1.55, 0.91, 38.38], [0.76, 6.51, 36.4], [1.61, 0.97, 34.27], [0.78, 6.63, 32.14], [1.58, 1.22, 30.06]], "relaxed_positions_A": [[7.99, 0.0, 6.53], [7.99, 4.0, 6.67], [7.98, 6.02, 7.66], [7.96, 1.98, 7.66], [1.62, 0.01, 8.31], [6.36, 0.0, 8.31], [6.42, 4.0, 8.51], [1.56, 4.0, 8.51], [5.98, 1.95, 9.57], [2.01, 1.95, 9.56], [2.01, 6.05, 9.55], [5.98, 6.04, 9.56], [3.99, 5.74, 10.78], [3.99, 2.25, 10.79], [0.0, 2.23, 10.86], [0.0, 5.76, 10.86], [6.02, 7.99, 11.23], [1.98, 7.99, 11.23], [4.0, 0.0, 12.33], [4.0, 4.0, 12.34], [0.0, 0.0, 12.42], [0.0, 4.0, 12.43], [5.97, 4.0, 13.55], [2.02, 4.0, 13.55], [4.0, 1.74, 13.9], [4.0, 6.26, 13.9], [0.0, 6.26, 14.0], [0.0, 1.74, 14.0], [5.97, 2.03, 15.21], [2.03, 2.03, 15.21], [2.03, 5.97, 15.21], [5.97, 5.97, 15.21], [6.26, 0.0, 16.41], [1.74, 0.0, 16.41], [1.74, 4.0, 16.52], [6.26, 4.0, 16.52], [4.0, 5.97, 16.86], [4.0, 2.02, 16.86], [4.0, 0.0, 17.98], [0.0, 0.0, 18.0], [4.0, 4.0, 18.07], [0.0, 4.0, 18.09], [0.0, 6.02, 19.21], [0.0, 1.97, 19.21], [2.26, 0.0, 19.55], [5.74, 0.0, 19.55], [5.74, 4.0, 19.66], [2.26, 4.0, 19.66], [6.03, 1.97, 20.86], [1.97, 1.97, 20.86], [1.97, 6.03, 20.86], [6.03, 6.03, 20.86], [4.0, 5.74, 22.07], [4.0, 2.26, 22.07], [0.0, 2.26, 22.17], [0.0, 5.74, 22.17], [6.02, 0.0, 22.52], [1.97, 0.0, 22.52], [4.0, 0.0, 23.64], [3.95, 4.0, 23.73], [8.0, 0.07, 23.69], [7.99, 4.02, 23.75], [6.0, 3.88, 24.89], [1.94, 3.68, 24.99], [3.78, 1.63, 25.25], [4.15, 6.1, 25.05], [0.41, 6.1, 25.04], [7.27, 0.76, 25.84], [5.69, 2.35, 26.68], [1.66, 1.7, 26.4], [2.26, 5.68, 26.75], [6.37, 6.46, 26.43], [7.3, 1.93, 28.44], [0.94, 7.51, 27.76], [1.37, 3.58, 27.98], [6.88, 4.49, 27.7], [4.37, 6.54, 27.58], [3.54, 2.06, 27.85], [3.93, 0.1, 29.38], [5.31, 4.86, 29.61], [5.49, 4.91, 44.52], [6.29, 7.31, 42.41], [5.49, 4.91, 40.31], [6.29, 7.31, 38.23], [5.49, 4.91, 36.25], [6.27, 7.29, 34.36], [5.32, 5.1, 32.21], [6.57, 7.25, 29.54], [7.09, 1.72, 44.52], [7.89, 4.11, 42.41], [7.09, 1.71, 40.31], [7.89, 4.11, 38.23], [7.09, 1.71, 36.25], [7.82, 4.1, 34.2], [7.18, 1.48, 32.27], [7.76, 4.08, 30.48], [2.29, 3.32, 44.52], [3.09, 5.71, 42.41], [2.29, 3.31, 40.31], [3.09, 5.71, 38.23], [2.29, 3.31, 36.25], [3.06, 5.72, 34.38], [2.33, 3.44, 32.27], [2.68, 5.65, 29.66], [3.89, 0.12, 44.52], [4.69, 2.51, 42.41], [3.89, 0.12, 40.31], [4.69, 2.51, 38.23], [3.89, 0.12, 36.25], [4.74, 2.5, 34.2], [3.89, 7.92, 32.13], [4.84, 2.41, 30.38], [0.69, 6.51, 44.52], [1.49, 0.92, 42.41], [0.69, 6.51, 40.31], [1.49, 0.91, 38.23], [0.69, 6.51, 36.25], [1.58, 0.96, 34.26], [0.71, 6.62, 32.17], [1.57, 1.23, 30.02]], "largest_force_eV_per_A": 0.039}, "notes_on_the_results": {"warnings": ["Zn₃P₂'s bare levels, and so the dipole, are those of its partly filled plane, and may be far from a real surface's. So may the line-up, where the crystals hardly bond.", "The joined cell has rearranged, moving an atom of Zn in Zn₃P₂ by 2.3 Å, and another search could end elsewhere.", "The crystals have begun to react or mix, and the values include that. These atoms have lost at least half of their shortest bonds to their own crystal, and are bonded to the other: 1 Zn of Zn₃P₂ (from P to Tm).", "Alone, the slab of Zn₃P₂ has rearranged, moving an atom of Zn by 1.3 Å. Its bare levels are that slab's, and the work is measured against it."]}, "run_times": ["structure search with the learned potential PET-MAD and D3 (120 atoms): 470 s on 16 vCPUs (AMD EPYC).", "r²SCAN+rVV10 potentials and edges of a bulk crystal in our DFT code (40 atoms): 21 s on 16 vCPUs (AMD EPYC).", "HSE06 band edges of a bulk crystal in our DFT code (40 atoms): 12 s on 60 vCPUs (AMD EPYC).", "r²SCAN+rVV10 relaxation of a slab in our DFT code, 5 runs (40 to 120 atoms): 48 to 272 s each on 16 vCPUs (AMD EPYC, Intel Xeon).", "r²SCAN+rVV10 single point of a slab in our DFT code, 5 runs (40 to 120 atoms): 56 to 245 s each on 16 vCPUs (AMD EPYC)."]}